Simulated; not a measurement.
{"formula": "La2GeMoO8", "space_group": "I-4", "property": "lattice thermal conductivity", "of": {"temperature_K": 300}, "method": {"name": "harmonic phonons by finite displacements in r²SCAN", "program": "Our DFT code for the forces and phonopy 4.13 for the interpolation, with our own scripts for the force constants and sums", "known_error": "In our tests of r²SCAN, 11 of 136 crystals with a measured structure had an imaginary mode, and in 7 crystals whose lowest mode was at 20i to 73i cm⁻¹, VASP's lay within 9 cm⁻¹ of it."}, "notes": ["Wavevectors q are in the reciprocal axes of the conventional cell.", "The remaining notes are on the crystal's structure and ground state.", "The gap in r²SCAN is typically 20 to 30% too narrow, by our tests."], "caution": "Some of these results are doubtful; see the notes after them.", "values": {"conductivity_W_per_m_K": null}, "structure": {"cell": {"a": 5.292, "c": 11.701}, "sites": [["La", "2a", 0, 0, 0], ["La", "2c", 0, 0.5, 0.25], ["Ge", "2b", 0, 0, 0.5], ["Mo", "2d", 0, 0.5, 0.75], ["O", "8g", 0.14, 0.2511, 0.8292], ["O", "8g", 0.1505, 0.7625, 0.4162]], "relaxed_in": "r²SCAN", "starting_structure": "a guess, made by putting other elements into another crystal's structure, and relaxing or resizing it with learned potentials"}, "ground_state": {"method": "r²SCAN", "program": "our DFT code", "energy_above_hull_meV_per_atom": 0, "magnetic_order": "none"}, "notes_on_the_results": {"notes": ["No conductivity was calculated, since the Boltzmann equation needs every phonon to be real.", "There are imaginary modes at 1 of the 4 wavevectors that were calculated. The lowest calculated mode is 37i cm⁻¹ at q = (1/2, 0, 1/2). It has 40% of its kinetic energy on Mo, 37% on O and 17% on La. O moves furthest. So the crystal would distort at 0 K, unless zero-point motion prevents it. Heat can make such a structure stable, which harmonic phonons can't show."]}, "run_times": {"this_property": ["Our DFT code, r²SCAN single point, 21 runs (12 atoms, 128 k-points): 17 to 30 s each on 4 vCPUs (AMD EPYC), summing to 9.4 min.", "Our DFT code, r²SCAN single point, 64 runs (24 atoms, 64 k-points): 15 to 29 s each on 16 vCPUs, summing to 22 min.", "Our DFT code, r²SCAN DFPT permittivity and Born charges with their ground state (12 atoms, 5×5×5 k-mesh, further k-points of its own for the field's response): 10 s on 16 vCPUs (AMD EPYC).", "phonopy, phonon spectrum and thermal properties from given force constants (12 atoms): 6 s on 4 vCPUs (AMD EPYC).", "phonopy, phonon density of states from given force constants (12 atoms): 3 s on 4 vCPUs (AMD EPYC).", "Together these used 6.5 vCPU-hours."]}}